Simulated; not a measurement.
{"property": "how strain changes a point defect's energies", "host": "zircon-type HfSiO4", "formula": "HfSiO4", "defect": "F on a site of O paired with a vacancy of Si", "symbol": "F_O–v_Si", "method": "Plane-wave PAW DFT, in a supercell of 180 sites with one k-point away from Γ, Gaussian smearing of 0.01 eV and no symmetry, at 0 K and without vibrations, dispersion or spin–orbit coupling. Each charge starts from its own lowest site, structure and spin, which a search of many sites, rebonded shapes and random moves had found in r²SCAN and HSE06, without strain and with an older build. HSE06 relaxed the atoms to 0.005 eV/Å without strain, and to 0.01 at each strain of the series. DD-r²SCAN and r²SCAN each moved the atoms again, without strain. Each method has its own lattice and elastic constants, and its cutoff's middle is 510 eV in HSE06, 570 eV in DD-r²SCAN and 570 eV in r²SCAN. DD-r²SCAN is a dielectric-dependent global hybrid on r²SCAN, whose 26.9% of exact exchange is the inverse of r²SCAN's optical permittivity. Each relaxed cell was searched for lower electronic states. A strained one starts from the unstrained structure and magnetic order, so another form may come lower under strain. Dipoles come from the stress less the perfect supercell's, averaged over the defect's own symmetry. Charged formation energies have Kumagai and Oba's correction, with r²SCAN's static permittivity and its slope in the strain. Their dipoles take the band edge's own slope, in place of the program's estimated offset.", "known_error": "Against measurements, and as a share of their mean size, HSE06 missed the volumes of 12 dopants in Si, Ge, GaAs and diamond by 20% on average, the pressure shifts of 16 levels in Si, Ge, GaAs and InP by 19%, and the traceless dipoles of 6 defects in Si and diamond by 26%, with every clear sign right. Most of those levels' shifts are largely the band's own. No other host was checked, and so no oxide or nitride.", "definitions": "Strain and stress are positive in tension. The conventional cell's a lies along x and its b in the plane of x and y, and tensors are listed as xx, yy, zz, yz, xz and xy. The elastic dipole is minus the formation energy's slope in the strain, with the atoms' chemical potentials fixed. The relaxation volume is that energy's slope in the pressure, where 1 Å³ is 6.24 meV/GPa. It's the crystal's change of volume at a fixed number of sites. An atom's listed neighbours are only its nearest, and may leave out bonds that are over about a tenth longer. So these volumes and the series leave out the new site that a vacancy's atom may take elsewhere, which its formation volume and enthalpy would include. A charged defect's values depend on where its electrons go, and have the Fermi level tied to the valence band's top unless they name the conduction band. Where a strain splits either edge, dipoles and slopes take its mean, while the series takes the highest valence state and the lowest conduction one. Under biaxial strain the crystal is a film on the named plane with a free face, and under uniaxial stress a bar along the named direction with free sides, both by linear elasticity. Slopes are for the printed orientation under each equivalent plane or direction. The series takes at each sign the one that lowers the energy most, as if the defect could turn. The values hold only for the printed form and its copies under the host's symmetry. Any form on an unlike site or along an unlike bond wasn't strained, though it can lie close in energy and have slopes of the other sign.", "notes": ["By the search it can also take the charge 0, +1 and +2, at which it wasn't strained."], "host_crystal": {"space_group": "I4_1/amd", "a_b_c_Å": {"HSE06": [6.591, 6.591, 5.958], "DD-r²SCAN": [6.552, 6.552, 5.937], "r²SCAN": [6.581, 6.581, 5.971]}, "volume_per_atom_Å3": {"HSE06": 10.78, "DD-r²SCAN": 10.62, "r²SCAN": 10.78}, "bulk_modulus_GPa": {"HSE06": 231, "DD-r²SCAN": 248, "r²SCAN": 235}, "elastic_constants_in_HSE06_GPa": {"C11": 438, "C12": 66, "C13": 155, "C33": 507, "C44": 116, "C66": 53}, "band_gap_eV": {"HSE06": 7.24, "DD-r²SCAN": 8.67, "r²SCAN": 5.99}, "gap_under_pressure_meV_per_GPa": {"HSE06": 24.6, "DD-r²SCAN": 24.3, "r²SCAN": 24.8}, "dipole_to_add_per_unit_charge_for_the_conduction_band_in_HSE06_eV": [5.8, 5.8, 5.3, 0.0, 0.0, 0.0]}, "states": [{"charge": -3, "net_spin_μB": 0, "structure_in_HSE06": {"point_group_within_0.1_Å": "m", "in_words": "One F has 1 Hf at 2.02 Å, 1 Hf at 2.21 Å and 1 O at 2.38 Å, and lies on a site of O, which in the perfect crystal has 3 neighbours at a mean 2.00 Å. A site of Si, which in the perfect crystal has 4 neighbours at a mean 1.62 Å, is empty, with 3 O at 1.73 to 1.78 Å and 1 F at 1.74 Å from its middle. The host's other largest moves are Hf by 0.39 Å.", "nearest_atoms_Å": ["F 0.00 0.66 0.57", "O -1.32 -0.64 -1.70", "O 1.32 -0.64 -1.70", "O 0.00 -1.93 0.68", "Hf 0.00 2.65 0.96", "Hf 0.00 -0.76 2.26", "O 0.00 1.43 2.82", "Hf 0.00 -0.65 -3.16"]}, "Bader_charges_and_volumes_in_HSE06": "F -0.76 e and 12.5 Å³; the perfect host's Hf +2.85 e and 9.4 Å³; the perfect host's O -1.54 e and 13.1 Å³; the perfect host's Si +3.30 e and 2.8 Å³", "elastic_dipole_eV": {"HSE06": [11.8, 13.8, 21.1, -1.5, 0.0, 0.0], "DD-r²SCAN": [11.3, 13.6, 20.3, -1.6, 0.0, 0.0], "r²SCAN": [10.9, 12.9, 19.4, -1.5, 0.0, 0.0]}, "relaxation_volume_Å3": {"HSE06": 10.1, "DD-r²SCAN": 9.2, "r²SCAN": 9.3}, "relaxation_volume_with_the_Fermi_level_at_the_conduction_band_Å3": {"HSE06": -1.7, "DD-r²SCAN": -2.5, "r²SCAN": -2.6}, "slopes_of_the_formation_energy": {"meV_per_%_of_biaxial_strain": {"(0 0 1)": {"HSE06": -127, "DD-r²SCAN": -125, "r²SCAN": -117}}, "meV_per_%_of_strain_under_uniaxial_stress": {"[1 0 0]": {"HSE06": -50, "DD-r²SCAN": -47, "r²SCAN": -45}, "[0 1 0]": {"HSE06": -71, "DD-r²SCAN": -71, "r²SCAN": -66}}}}], "agreement_of_the_methods": "Each of the defect's volumes and slopes has 3 methods. Of the 5 that aren't close to zero, they agree on every sign, and their range is a median 9% of the largest size.", "series_in_HSE06": {"hydrostatic_pressure": {"volume_change_%": [-1.5, 0.0, 1.5], "pressure_GPa": [3.61, 0.0, -3.33], "band_gap_eV": [7.323, 7.238, 7.152], "charge_-3": {"change_in_formation_energy_meV": [199, 0, -233], "mean_distance_from_F_to_its_2_nearest_Hf_Å": [2.108, 2.115, 2.123], "mean_distance_from_an_empty_site_of_Si_to_its_neighbours_Å": [1.722, 1.748, 1.773]}}, "biaxial_strain_on_(0 0 1)": {"strain_%": [-2.0, -1.0, 0.0, 1.0, 2.0], "stress_GPa": [-9.11, -4.33, 0.0, 3.88, 7.31], "volume_change_per_unit_strain": 1.39, "band_gap_eV": [7.374, 7.32, 7.238, 7.15, 7.062], "rise_of_the_valence_top_beyond_its_mean_slope_meV": [-2, 1, 0, 5, 11], "charge_-3": {"change_in_formation_energy_meV": [202, 109, 0, -157, -345], "mean_distance_from_F_to_its_2_nearest_Hf_Å": [2.101, 2.108, 2.115, 2.123, 2.13], "mean_distance_from_an_empty_site_of_Si_to_its_neighbours_Å": [1.712, 1.731, 1.748, 1.763, 1.778]}}, "uniaxial_stress_along_[1 0 0]_unless_another_is_named": {"strain_%": [-1.0, 0.0, 1.0], "stress_GPa": [-4.05, 0.0, 3.74], "volume_change_per_unit_strain": 0.66, "band_gap_eV": [7.277, 7.238, 7.197], "charge_-3": {"direction": ["[1 0 0]", null, "[0 1 0]"], "change_in_formation_energy_meV": [42, 0, -81], "mean_distance_from_F_to_its_2_nearest_Hf_Å": [2.118, 2.115, 2.125], "mean_distance_from_an_empty_site_of_Si_to_its_neighbours_Å": [1.74, 1.748, 1.756]}}}, "run_times": ["HSE06 relaxation and search for lower states of the perfect supercell, in the DFT code (180 atoms): 38 s on one H200.", "HSE06 relaxation and search for lower states, in the DFT code (179 atoms): 49 s on one H100.", "HSE06 relaxations and searches for lower states under strain of the perfect supercell, in the DFT code, 4 runs (180 atoms): 69 to 143 s each on one H200.", "HSE06 relaxations and searches for lower states under strain, in the DFT code (179 atoms): 296 s on one H100.", "DD-r²SCAN relaxation and search for lower states of the perfect supercell, in the DFT code (180 atoms): 55 s on one H200.", "DD-r²SCAN relaxation and search for lower states, in the DFT code (179 atoms): 61 s on one H100.", "r²SCAN relaxation and search for lower states of the perfect supercell, in the DFT code (180 atoms): 201 s on 16 vCPUs (AMD EPYC).", "r²SCAN relaxation and search for lower states, in the DFT code (179 atoms): 1,027 s on 16 vCPUs (Intel Xeon)."]}